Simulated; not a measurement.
{"title": "In (adatom) + Si (top layer) → In (top layer) + Si (adatom), on Si(001)-2×1, strained by −1.5% in its plane", "sort": "incorporation of an adatom", "process": "epitaxy on Si from the vapour, or its doping, pretreatment or contamination", "equation": "In (adatom) + Si (top layer) → In (top layer) + Si (adatom)", "surface": "Si(001)-2×1, strained by −1.5% in its plane: rows of dimers, eight to a cell. It is clean.", "series": [{"series": "incorporation of an adatom, as the strain changes (dopant: In; crystal: Si; face: (001)-2×1; cover: none)", "what_changes": "the strain", "here": "strained by −1.5% in its plane"}, {"series": "incorporation of an adatom, as the dopant changes (crystal: Si; face: (001)-2×1; cover: none; strain: strained by −1.5% in its plane)", "what_changes": "the dopant", "here": "In"}], "method": {"slab": "The slab has 7 atomic layers, and was built, before its strain, at the bulk's r²SCAN+rVV10 lattice constants. Its lowest two layers are held, as is the underside's ending of H. The top's reconstruction and cover were chosen, and weren't tested against others. For this record DFT relaxed all but the 64 held atoms of the slab's 145 (InSi₁₁₂H₃₂), in a periodic cell of 15.14 by 15.14 Å at 90° (2.29 nm²) that is 25 Å high.", "dft": "Plane-wave PAW DFT in our DFT code, with a cutoff of 510 eV (around which the plane waves fade out), the single k-point (0.25, 0.25), Gaussian smearing of 0.02 eV and a dipole correction. Structures were converged on r²SCAN+rVV10's own forces, to 0.03 eV/Å unless a doubt says otherwise, by our optimiser, in which a learned potential only chooses the next point. Each energy is then a single point with a search for lower electronic states, magnetic ones included. The values in HSE06-D3(BJ), rev-vdW-DF2 and RPBE are such single points on r²SCAN+rVV10's structures, and not those methods' own minima or saddles. RPBE has no dispersion term, so can put a state that dispersion binds, as it does a large adsorbed molecule, far too high.", "search": "Where a state's sites or forms were searched, that was done with the potential PET-MAD (PET-MAD-S 1.6, learned from r²SCAN without spin), with D3(BJ) added. DFT relaxed the lowest few, and its lowest is given, passing over any that were seen to have split or swapped atoms. A lower form may exist.", "warnings": "The optimiser's points go through the program's interface for dynamics, which can warn of a trajectory's energy whenever the search jumps to an unrelated structure. A real change of electronic state at a given structure shows against its single point, and is then listed as a doubt."}, "known_errors": ["This sort of energy hasn't been checked against measurements.", "On our structures, mostly of non-metals, VASP's single points repeated 133 of r²SCAN+rVV10's barriers to 0.008 eV on average (1% of their mean size), and 159 reaction energies to 0.012 eV (1%). A finer k-mesh moved such values by under 0.01 eV on average (under 1%), and by 0.17 eV at most.", "Energies are electronic ones, extrapolated to no smearing, with no zero-point, thermal or entropy terms and no spin–orbit coupling. They hold for this slab and coverage, and the slab's size wasn't varied for this case."], "values": [{"quantity": "incorporation energy", "definition": "The change in energy as an adatom of In and one Si atom of the top layer swap roles, which is negative where that is favoured. Each adatom is in the lowest place that was found near the site, other than those in which it enters the lattice, which can be lower. No path between the two was calculated.", "eV": {"r²SCAN+rVV10": 0.63, "HSE06-D3(BJ)": 0.74, "rev-vdW-DF2": 0.72, "RPBE": 0.79}, "agreement": "The slab's 3 methods with dispersion agree on the sign, and span 0.11 eV, or 17% of r²SCAN+rVV10's value. RPBE, without dispersion, has the same sign as r²SCAN+rVV10."}], "notes": ["HSE06-D3(BJ)'s values are less sure, since the program warned of the state “In as an adatom” and the state “In in the top layer, and the Si atom that it displaced as an adatom nearby” (dispersion reference change)."], "states": {"about": "All of these are r²SCAN+rVV10's, unless a key names another method. An atom's number is its place in the cell, and a bonded neighbour is any atom within about 1.3 times the sum of the covalent radii, which at a saddle can be a mere contact. Bader's charges are left out where their basins were doubtful, and on a slab with covalent bonds between like atoms, where their signs can mislead. Löwdin's are on another scale, and are too positive by the electrons that their orbitals miss, as their mean shows. Atoms' moments are Hirshfeld's. A slab's gap and edges are those of the whole thin slab at its k-points, surface states and underside included, so they aren't the material's own. Those points omit Γ, so they can overstate even the slab's gap, and serve only to compare states. The dipole is the whole cell's, and is positive where its positive end is on top.", "each": [{"state": "In as an adatom", "formula": "InSi₁₁₂H₃₂", "forms_relaxed_by_dft": 8, "bonded_neighbours_Å": {"In145": "Si12 2.72, Si9 2.75", "Si11": "Si23 2.40, Si27 2.40, Si12 2.46"}, "loewdin_charges_e": {"In145": 0.38, "Si11": -0.13, "mean of all atoms": 0.04}, "moments_muB": {"cell": 1.0, "Si10": 0.59}, "gap_eV": {"r²SCAN+rVV10": 0.76, "HSE06-D3(BJ)": 1.12}, "band_edges_from_the_vacuum_eV": {"r²SCAN+rVV10": {"highest_filled": -5.15, "lowest_empty": -4.4}, "HSE06-D3(BJ)": {"highest_filled": -5.29, "lowest_empty": -4.17}}, "dipole_e_Å": -0.05, "positions_Å": "Si9 15.70 7.57 15.11; Si11 8.28 7.57 15.49; Si12 10.67 7.57 14.90; Si23 7.71 5.82 13.94; Si27 7.71 9.32 13.94; In145 13.12 7.57 16.09"}, {"state": "In in the top layer, and the Si atom that it displaced as an adatom nearby", "formula": "InSi₁₁₂H₃₂", "forms_relaxed_by_dft": 8, "bonded_neighbours_Å": {"Si145": "Si4 2.35, Si16 2.38, Si32 2.40", "In11": "Si12 2.59, Si23 2.62, Si27 2.62"}, "loewdin_charges_e": {"Si145": 0.0, "In11": 0.25, "mean of all atoms": 0.04}, "moments_muB": {"cell": 1.0, "Si8": 0.48}, "gap_eV": {"r²SCAN+rVV10": 0.57, "HSE06-D3(BJ)": 0.87}, "band_edges_from_the_vacuum_eV": {"r²SCAN+rVV10": {"highest_filled": -5.2, "lowest_empty": -4.63}, "HSE06-D3(BJ)": {"highest_filled": -5.34, "lowest_empty": -4.46}}, "dipole_e_Å": -0.14, "positions_Å": "Si4 10.44 14.96 15.14; In11 8.84 7.62 15.15; Si12 11.40 7.60 15.57; Si16 10.72 11.45 15.11; Si23 7.59 5.72 13.86; Si27 7.61 9.52 13.82; Si32 11.35 13.25 13.65; Si145 11.89 13.32 15.99"}]}, "run_times": ["relaxations with the learned potential PET-MAD and D3(BJ), 2 runs (145 atoms): 259 to 606 s each on 8 vCPUs (AMD EPYC).", "r²SCAN+rVV10 relaxation in our DFT code, with the learned potential PET-MAD choosing the steps, 16 runs (145 atoms): 235 to 1,182 s each on 16 vCPUs (AMD EPYC).", "r²SCAN+rVV10 single point in our DFT code, with a search for lower electronic states, 16 runs (145 atoms): 153 to 344 s each on 16 vCPUs (AMD EPYC).", "rev-vdW-DF2 single point in our DFT code, with a search for lower electronic states, 2 runs (145 atoms): 106 to 113 s each on 16 vCPUs (AMD EPYC).", "RPBE single point in our DFT code, with a search for lower electronic states, 2 runs (145 atoms): 86 to 100 s each on 16 vCPUs (AMD EPYC).", "HSE06-D3(BJ) single point in our DFT code, with a search for lower electronic states (145 atoms): 21 s on one H200.", "HSE06-D3(BJ) single point in our DFT code, with a search for lower electronic states (145 atoms): 22 s on one H100."]}